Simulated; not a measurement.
{"formula": "Zr3Ru4Zn", "space_group": "R-3m", "property": "plasma frequency and Fermi velocity", "method": {"name": "r²SCAN", "program": "The DFT code and BoltzTraP2 26.3.1", "known_error": "In our tests on 28 metals, its plasma frequencies missed the measured ones by 13% in the median and were mostly too high, most of all in the magnets Fe and FeSn, at 1.7 and 2.6 times the measured."}, "notes": ["BoltzTraP2 interpolated the bands from 512 irreducible k-points. The sums over the Fermi surface are at 300 K, without spin–orbit coupling. The plasma frequency is Drude's, unscreened. All electrons are taken to have one mean free path λ, which isn't calculated. Correlations that make electrons heavier are left out."], "values": {"plasma_frequency_eV": 4.16, "rms_fermi_velocity_1e5_m_per_s": 5.4, "resistivity_times_mean_free_path_1e-16_ohm_m2": 16.8, "lowest_plasma_frequency_eV": 4.1, "highest_plasma_frequency_eV": 4.28, "resistivity_times_mean_free_path_along_best_axis_1e-16_ohm_m2": 15.3, "resistivity_times_mean_free_path_along_worst_axis_1e-16_ohm_m2": 17.7}, "structure": {"cell": {"a": 4.537, "c": 21.919}, "sites": [["Zr", "3a", 0, 0, 0], ["Zr", "6c", 0, 0, 0.2428], ["Ru", "6c", 0, 0, 0.1221], ["Ru", "6c", 0, 0, 0.3756], ["Zn", "3b", 0, 0, 0.5]], "relaxed_in": "r²SCAN", "starting_structure": "a guess, made by putting other elements into another crystal's structure, and relaxing or resizing it with learned potentials"}, "ground_state": {"method": "r²SCAN", "program": "dft", "energy_above_hull_meV_per_atom": 2, "magnetic_order": "none"}, "notes_on_the_results": {"notes": ["The plasma frequency is 4.10 eV in the ab plane and 4.28 along c, with a root mean square of 4.16. On their own k-mesh, these sums have 0.37 states per eV and atom at the Fermi level.", "The resistivity times λ is 17.7 × 10⁻¹⁶ Ω m² in the ab plane and 15.3 along c, with a harmonic mean of 16.8."]}, "run_times": {"this_property": ["r²SCAN single point with band energies, 2 runs (8 atoms, 392 k-points): 13 s (bands at 80 k-points) and 24 s (bands at 169 k-points) on 4 vCPUs (AMD EPYC).", "r²SCAN single point with band energies, 3 runs (8 atoms, 392 k-points): from 9 s (bands at 320 k-points) to 14 s (bands at 512 k-points) on 16 vCPUs (AMD EPYC), summing to 34 s.", "BoltzTraP2, band interpolation and Boltzmann transport, 3 runs (8 atoms, 3 bands): from 6 s (169 irreducible k-points) to 9 s (512 irreducible k-points) on 4 vCPUs (AMD EPYC), summing to 22 s.", "Together these used 13 vCPU-minutes."]}}